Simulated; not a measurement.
{"series": "The (40-43) twin boundary in WC type crystals", "what_changes": "the crystal", "about": "These values are gathered from the members' own records, and the series may have further members that aren't given here. A pair of members is compared in the methods that have both. The methods disagree on it if two put it in opposite orders, each by more than any stated margin, and it's otherwise too close to tell if one is within that margin. Signs are counted likewise. A percentage is null where the mean size is within the margin. Agreement between methods doesn't show that they're right.", "quantities": [{"quantity": "the boundary's energy, in J/m²", "methods_and_checks": ["DFT at 0 K in the DFT code, on the lowest form that a search with potentials found, but for any that was set aside. r²SCAN relaxed it, and PBEsol and RPBE are single points, scaled to their own bulk volumes. The boundary has the crystal's own composition. The parted faces keep the boundary's repeat, with no larger reconstruction, and may keep part of the boundary. A larger repeat or a further search may find a weaker cut. Our energies of conducting compounds' boundaries have no lab check, as we found no usable measurement."], "members": [{"member": "MoP", "r²SCAN": 1.751, "PBEsol": 1.751, "RPBE": 1.558}, {"member": "TaN", "note": "Few or none of the search's random starts led straight to this form, so a lower one may well exist. ", "r²SCAN": 2.746, "PBEsol": 2.799, "RPBE": 2.288}, {"member": "WC", "r²SCAN": 3.666, "PBEsol": 3.636, "RPBE": 3.348}], "agreement": {"margin": 0.02, "all methods": {"on_each_member's_sign": {"agree": 3, "disagree": 0}, "on_each_pair's_order": {"agree": 3, "disagree": 0}}, "PBEsol against r²SCAN": {"on_each_member's_sign": {"agree": 3, "disagree": 0}, "on_each_pair's_order": {"agree": 3, "disagree": 0}, "mean_difference": 0.00767, "mean_absolute_difference_as_percent_of_the_mean_size": 1.0, "mean_absolute_difference_in_changes_between_members_as_percent_of_their_mean_size": 4.3}, "RPBE against r²SCAN": {"on_each_member's_sign": {"agree": 3, "disagree": 0}, "on_each_pair's_order": {"agree": 3, "disagree": 0}, "mean_difference": -0.323, "mean_absolute_difference_as_percent_of_the_mean_size": 11.9, "mean_absolute_difference_in_changes_between_members_as_percent_of_their_mean_size": 13.8}}}, {"quantity": "the work of separation, in J/m²", "methods_and_checks": ["DFT at 0 K in the DFT code, on the lowest form that a search with potentials found, but for any that was set aside. r²SCAN relaxed it, and PBEsol and RPBE are single points, scaled to their own bulk volumes. The boundary has the crystal's own composition. The parted faces keep the boundary's repeat, with no larger reconstruction, and may keep part of the boundary. A larger repeat or a further search may find a weaker cut. Our energies of conducting compounds' boundaries have no lab check, as we found no usable measurement."], "members": [{"member": "MoP", "r²SCAN": 2.6, "PBEsol": 2.98, "RPBE": 2.11}, {"member": "TaN", "note": "Few or none of the search's random starts led straight to this form, so a lower one may well exist. ", "r²SCAN": 4.02, "PBEsol": 4.2, "RPBE": 3.34}, {"member": "WC", "r²SCAN": 4.36, "PBEsol": 4.74, "RPBE": 3.7}], "agreement": {"margin": 0.04, "all methods": {"on_each_member's_sign": {"agree": 3, "disagree": 0}, "on_each_pair's_order": {"agree": 3, "disagree": 0}}, "PBEsol against r²SCAN": {"on_each_member's_sign": {"agree": 3, "disagree": 0}, "on_each_pair's_order": {"agree": 3, "disagree": 0}, "mean_difference": 0.313, "mean_absolute_difference_as_percent_of_the_mean_size": 8.6, "mean_absolute_difference_in_changes_between_members_as_percent_of_their_mean_size": 11.4}, "RPBE against r²SCAN": {"on_each_member's_sign": {"agree": 3, "disagree": 0}, "on_each_pair's_order": {"agree": 3, "disagree": 0}, "mean_difference": -0.61, "mean_absolute_difference_as_percent_of_the_mean_size": 16.7, "mean_absolute_difference_in_changes_between_members_as_percent_of_their_mean_size": 10.8}}}, {"quantity": "the excess volume, in Å³/Å²", "methods_and_checks": ["DFT at 0 K in the DFT code, on the lowest form that a search with potentials found, but for any that was set aside. r²SCAN relaxed it, and PBEsol and RPBE are single points, scaled to their own bulk volumes. The boundary has the crystal's own composition. The parted faces keep the boundary's repeat, with no larger reconstruction, and may keep part of the boundary. A larger repeat or a further search may find a weaker cut. Our energies of conducting compounds' boundaries have no lab check, as we found no usable measurement."], "members": [{"member": "MoP", "r²SCAN": 0.29}, {"member": "TaN", "note": "Few or none of the search's random starts led straight to this form, so a lower one may well exist. ", "r²SCAN": 0.54}, {"member": "WC", "r²SCAN": 0.24}]}]}